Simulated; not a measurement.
{"material": "I4₁/amd ZrSiO₄(100) on F-43m AlSb(110)", "family": "junctions of semiconductors and insulators", "design": {"substrate": "AlSb", "film": "ZrSiO4", "fit": 1}, "method": "One abrupt interface between two stoichiometric slabs in vacuum, at 0 K, with the film strained to the substrate. Indices are on the axes of each space group's standard setting. Each crystal was relaxed beforehand in r²SCAN+rVV10 in VASP. The learned potential PET-MAD ranked its faces and endings, and with D3 chose the arrangement, and but for magnetic metals and some other magnets set the film's thinning and inner displacements and each slab's far face, which DFT holds as they are. r²SCAN+rVV10 in our DFT code (PAW, 480 eV, dipole correction) relaxed up to 6 Å on each side of the interface, and the same atoms of each slab alone, for up to three pairs of endings. The values are those of the pair with the highest work of separation less the cost of its two cuts, which is the potential's less what the bare slabs gain in DFT. Band edges are those of the unstrained bulk crystals in HSE06, plus any spin–orbit shift from r²SCAN in VASP, lined up by the atoms' potentials in each slab's middle, and followed to the interface along any field there.", "check_against_measurements": {"summary": "The valence offsets were compared with published measurements on 103 pairs, whatever face was measured, and the conduction offsets on 40, many of them derived from measured gaps. They were 0.91 and 0.93 eV off (root mean square). Half of the valence offsets were within 0.38 eV, but 19 missed by over 1 eV, and the worst by 3.9 eV. Sorted afterwards, those with a face that is said to be made neutral by a partly filled plane, or with a warning of a field, did no better than predicting no change, and those with a gap of over 6 eV were about 1.2 eV off. The work and the dipole are unchecked. About a fifth of the library was added after this comparison: most of its magnets, ordered alloys and semimetals, every crystal of over 24 atoms, and those with Pr, Nd or a noble gas.", "properties": {"valence offset": {"bar": "missed, with a mean error in a change of 0.92 eV, against a bar of 0.35 and 1.76 for predicting no change", "least_change_taken_as_resolved": "0.95 eV"}, "conduction offset": {"bar": "missed, with a mean error in a change of 0.70 eV, against a bar of 0.35 and 1.42 for predicting no change", "least_change_taken_as_resolved": "0.95 eV"}}}, "known_limit": "Our DFT code often warns that a k-mesh, which is shifted off Γ, lacks the crystal's symmetry. For 107 bulk crystals with that warning, the HSE06 gaps were within 0.1 eV of VASP's. Its effect on the slabs is untested.", "warnings": ["Nothing tests how far the two crystals would react in time, or whether this interface could be grown. Other faces, endings or oxygen contents can give very different values."], "substrate": {"formula": "AlSb", "space_group": "F-43m", "lattice_lengths_A": [6.165, 6.165, 6.165], "face": "(110)", "cells_in_the_ending": 1, "outer_planes_before_relaxing": "AlSb, AlSb at 2.2 Å", "on_the_relaxed_bare_face": "each element's outermost atom lies at a depth of 0.0 Å for Sb and 0.8 Å for Al", "hse06_gap_eV": 1.55, "r2scan_rvv10_gap_without_spin_orbit_coupling_eV": 1.45, "spin_orbit_coupling_included": true, "bare_ionisation_energy_eV": 5.07, "bare_electron_affinity_eV": 3.52}, "film": {"formula": "ZrSiO4", "space_group": "I4_1/amd", "lattice_lengths_A": [6.605, 6.605, 5.99], "face": "(100)", "cells_in_the_ending": 1, "outer_planes_before_relaxing": "O₂, Zr₂Si₂O₄ at 1.2 Å, O₂ at 2.4 Å", "on_the_relaxed_bare_face": "each element's outermost atom lies at a depth of 0.0 Å for O, 1.0 Å for Si and 1.2 Å for Zr", "note": "The lattice lengths are the unstrained crystal's, and the bare levels the strained film's.", "hse06_gap_eV": 6.49, "r2scan_rvv10_gap_without_spin_orbit_coupling_eV": 5.27, "spin_orbit_coupling_included": true, "bare_ionisation_energy_eV": 8.95, "bare_electron_affinity_eV": 2.46}, "fit": "2 cells of ZrSiO₄(100) on 3 of AlSb(110), with [001] along [001], in 80.6 Å² and 210 atoms; the film is strained by +2.9% and −1.0% in the plane and −0.7% along its normal", "values": {"valence_offset_eV": -4.53, "conduction_offset_eV": 0.41, "work_of_separation_J_per_m2": 1.24, "shortest_distance_across_A": 1.82, "interface_dipole_eV": -0.65, "alignment": "straddling (type I), with the lower conduction edge in AlSb and the higher valence edge in AlSb"}, "standard_errors": {}, "definitions": {"valence_offset_eV": "The film's valence edge less the substrate's.", "conduction_offset_eV": "The film's conduction edge less the substrate's.", "work_of_separation_J_per_m2": "The energy to part the interface into two relaxed slabs, with the film still strained.", "shortest_distance_across_A": "The shortest distance between an atom of the substrate and one of the film.", "interface_dipole_eV": "How far joining raises the film's levels against the substrate's, from where a common vacuum level puts them."}, "search": ["the learned potential PET-MAD, with D3's dispersion, relaxed 32 placings, and has a work of separation of 1.33 J/m² for this one", "AlSb ends, before relaxing and in one cell of its face, in AlSb, AlSb at 2.2 Å", "ZrSiO₄ ends, before relaxing and in one cell of its face, in O₂, Zr₂Si₂O₄ at 1.2 Å, O₂ at 2.4 Å"], "other_endings": [], "bonding": "shortest distance across 1.82 Å (O–Al, the film's atom first); contacts within 1.17 times their covalent radii and 0.7 Å of both atoms' shortest: O–Al 5.0 per nm² at 1.82–1.94 Å, Zr–Sb 5.0 per nm² at 2.94–3.38 Å", "structure": {"cell_A": [[0.0, 6.165, 0.0], [-13.078, 0.0, 0.0], [0.0, 0.0, 56.0]], "symbols": "Al Sb Al Sb Al Sb Al Sb Al Sb Al Sb Al Sb Al Sb Al Sb Al Sb Al Sb Al Sb Al Sb Al Sb Al Sb Al Sb Al Sb Al Sb Al Sb Al Sb Al Sb Al Sb Al Sb Al Sb Al Sb Al Sb Al Sb Al Sb Al Sb Al Sb Al Sb Al Sb Al Sb O O Zr Zr Si Si O O O O O O O O Zr Zr Si Si O O O O O O O O Zr Zr Si Si O O O O O O O O Zr Zr Si Si O O O O O O O O Zr Zr Si Si O O O O O O O O Zr Zr Si Si O O O O O O O O Zr Zr Si Si O O O O O O O O Zr Zr Si Si O O O O O O O O Zr Zr Si Si O O O O O O O O Zr Zr Si Si O O O O O O O O Zr Zr Si Si O O O O O O O O Zr Zr Si Si O O O O O O", "substrate_atoms": 66, "positions_from_the_learned_potential_A": [[-8.73, 0.49, 7.65], [-6.54, 1.73, 6.84], [-6.54, 3.06, 9.17], [-8.72, 4.61, 9.31], [-8.72, 0.02, 11.47], [-6.54, 1.57, 11.42], [-6.54, 3.08, 13.63], [-8.72, 4.62, 13.63], [-8.72, 0.0, 15.8], [-6.54, 1.54, 15.8], [-6.54, 3.08, 17.98], [-8.72, 4.62, 17.98], [-8.72, 0.0, 20.16], [-6.54, 1.54, 20.16], [-6.54, 3.08, 22.34], [-8.72, 4.62, 22.34], [-8.7, 6.15, 24.53], [-6.53, 1.53, 24.5], [-6.53, 3.04, 26.7], [-8.71, 4.61, 26.7], [-8.81, 0.13, 28.78], [-6.47, 1.57, 28.85], [-4.37, 0.49, 7.65], [-2.18, 1.73, 6.84], [-2.18, 3.06, 9.17], [-4.36, 4.61, 9.31], [-4.36, 0.02, 11.47], [-2.18, 1.57, 11.42], [-2.18, 3.08, 13.63], [-4.36, 4.62, 13.63], [-4.36, 0.0, 15.8], [-2.18, 1.54, 15.8], [-2.18, 3.08, 17.98], [-4.36, 4.62, 17.98], [-4.36, 0.0, 20.16], [-2.18, 1.54, 20.16], [-2.18, 3.08, 22.34], [-4.36, 4.62, 22.34], [-4.36, 6.13, 24.6], [-2.2, 1.54, 24.5], [-2.17, 3.04, 26.71], [-4.35, 4.56, 26.78], [-4.48, 5.72, 29.21], [-2.25, 1.37, 28.67], [-0.01, 0.49, 7.65], [-10.9, 1.73, 6.84], [-10.9, 3.06, 9.17], [-13.08, 4.61, 9.31], [-0.0, 0.02, 11.47], [-10.9, 1.57, 11.42], [-10.9, 3.08, 13.63], [-13.08, 4.62, 13.63], [0.0, 0.0, 15.8], [-10.9, 1.54, 15.8], [-10.9, 3.08, 17.98], [0.0, 4.62, 17.98], [-13.08, 0.0, 20.16], [-10.9, 1.54, 20.16], [-10.9, 3.08, 22.34], [-13.08, 4.62, 22.34], [-0.02, 0.02, 24.51], [-10.88, 1.51, 24.48], [-10.88, 3.09, 26.63], [-13.07, 4.56, 26.6], [-13.03, 6.07, 28.76], [-11.06, 1.75, 28.88], [-2.71, 1.6, 49.16], [-5.98, 2.55, 49.16], [-5.98, 4.28, 47.96], [-2.71, 6.03, 47.96], [-2.71, 2.82, 48.12], [-5.98, 1.33, 48.11], [-3.89, 3.98, 48.14], [-4.8, 0.17, 48.13], [-1.53, 3.98, 48.14], [-0.62, 0.17, 48.13], [-5.98, 2.33, 46.77], [-2.71, 1.82, 46.77], [-5.98, 4.8, 45.94], [-2.71, 5.51, 45.94], [-2.71, 1.33, 44.73], [-5.98, 2.82, 44.73], [-5.98, 5.92, 44.73], [-2.71, 4.4, 44.73], [-0.65, 0.84, 44.73], [-1.5, 3.31, 44.73], [-4.77, 0.84, 44.73], [-3.92, 3.31, 44.73], [-2.71, 5.48, 43.52], [-5.98, 4.83, 43.52], [-2.71, 1.75, 42.67], [-5.97, 2.4, 42.66], [-5.98, 4.39, 41.45], [-2.71, 5.93, 41.45], [-2.71, 2.84, 41.45], [-5.98, 1.31, 41.45], [-3.91, 3.94, 41.45], [-4.77, 0.21, 41.45], [-1.5, 3.94, 41.45], [-0.65, 0.21, 41.45], [-5.98, 2.4, 40.24], [-2.71, 1.75, 40.24], [-5.98, 4.84, 39.38], [-2.7, 5.48, 39.38], [-2.71, 1.31, 38.17], [-5.98, 2.84, 38.17], [-5.98, 5.93, 38.17], [-2.71, 4.39, 38.17], [-0.65, 0.86, 38.17], [-1.5, 3.3, 38.17], [-4.77, 0.86, 38.17], [-3.92, 3.29, 38.17], [-2.71, 5.48, 36.96], [-5.98, 4.83, 36.96], [-2.71, 1.75, 36.1], [-5.97, 2.4, 36.1], [-5.98, 4.37, 34.93], [-2.71, 5.93, 34.91], [-2.7, 2.85, 34.9], [-5.98, 1.3, 34.9], [-3.91, 3.94, 34.86], [-4.77, 0.21, 34.86], [-1.5, 3.94, 34.89], [-0.64, 0.22, 34.87], [-6.01, 2.4, 33.69], [-2.67, 1.76, 33.68], [-6.03, 4.77, 32.83], [-2.67, 5.47, 32.79], [-2.73, 1.28, 31.65], [-5.99, 2.83, 31.65], [-5.99, 5.92, 31.69], [-2.76, 4.35, 31.6], [-0.63, 0.94, 31.7], [-1.49, 3.33, 31.53], [-4.79, 0.88, 31.75], [-3.91, 3.2, 31.66], [-3.06, 5.38, 30.38], [-12.66, 5.11, 30.29], [-9.25, 1.6, 49.16], [-12.52, 2.55, 49.16], [-12.52, 4.28, 47.96], [-9.25, 6.03, 47.96], [-9.25, 2.82, 48.12], [-12.52, 1.33, 48.11], [-10.43, 3.98, 48.14], [-11.34, 0.17, 48.13], [-8.06, 3.98, 48.14], [-7.16, 0.17, 48.13], [-12.52, 2.33, 46.77], [-9.25, 1.82, 46.77], [-12.52, 4.8, 45.94], [-9.25, 5.51, 45.94], [-9.25, 1.33, 44.73], [-12.52, 2.82, 44.73], [-12.52, 5.92, 44.73], [-9.25, 4.4, 44.73], [-7.19, 0.84, 44.73], [-8.04, 3.31, 44.73], [-11.31, 0.84, 44.73], [-10.46, 3.31, 44.73], [-9.25, 5.48, 43.52], [-12.52, 4.83, 43.52], [-9.25, 1.75, 42.67], [-12.51, 2.4, 42.66], [-12.52, 4.39, 41.45], [-9.25, 5.93, 41.45], [-9.25, 2.84, 41.45], [-12.52, 1.31, 41.45], [-10.45, 3.94, 41.45], [-11.31, 0.21, 41.45], [-8.04, 3.94, 41.45], [-7.19, 0.21, 41.45], [-12.52, 2.4, 40.24], [-9.25, 1.75, 40.24], [-12.52, 4.84, 39.38], [-9.24, 5.48, 39.38], [-9.25, 1.31, 38.17], [-12.52, 2.84, 38.17], [-12.52, 5.93, 38.17], [-9.25, 4.39, 38.17], [-7.18, 0.86, 38.17], [-8.04, 3.3, 38.17], [-11.31, 0.86, 38.17], [-10.46, 3.29, 38.17], [-9.25, 5.48, 36.96], [-12.52, 4.83, 36.96], [-9.25, 1.75, 36.1], [-12.51, 2.4, 36.1], [-12.52, 4.4, 34.93], [-9.24, 5.93, 34.92], [-9.25, 2.86, 34.92], [-12.51, 1.31, 34.9], [-10.46, 3.95, 34.89], [-11.31, 0.22, 34.86], [-8.05, 3.94, 34.9], [-7.19, 0.21, 34.89], [-12.52, 2.42, 33.69], [-9.25, 1.78, 33.69], [-12.55, 4.79, 32.78], [-9.23, 5.51, 32.82], [-9.26, 1.34, 31.68], [-12.52, 2.85, 31.67], [-12.54, 5.97, 31.66], [-9.23, 4.42, 31.6], [-7.21, 0.84, 31.76], [-8.06, 3.28, 31.56], [-11.3, 0.86, 31.81], [-10.47, 3.37, 31.67], [-9.15, 5.51, 30.39], [-5.75, 4.95, 30.39]], "relaxed_positions_A": [[-8.73, 0.49, 7.65], [-6.54, 1.73, 6.84], [-6.54, 3.06, 9.17], [-8.72, 4.61, 9.31], [-8.72, 0.02, 11.47], [-6.54, 1.57, 11.42], [-6.54, 3.08, 13.63], [-8.72, 4.62, 13.63], [-8.72, 0.0, 15.8], [-6.54, 1.54, 15.8], [-6.54, 3.08, 17.98], [-8.72, 4.62, 17.98], [-8.72, 0.0, 20.16], [-6.54, 1.54, 20.16], [-6.54, 3.08, 22.34], [-8.72, 4.62, 22.34], [-8.73, 6.16, 24.51], [-6.56, 1.53, 24.51], [-6.55, 3.06, 26.68], [-8.74, 4.63, 26.71], [-8.83, 0.14, 28.77], [-6.5, 1.56, 28.85], [-4.37, 0.49, 7.65], [-2.18, 1.73, 6.84], [-2.18, 3.06, 9.17], [-4.36, 4.61, 9.31], [-4.36, 0.02, 11.47], [-2.18, 1.57, 11.42], [-2.18, 3.08, 13.63], [-4.36, 4.62, 13.63], [-4.36, 0.0, 15.8], [-2.18, 1.54, 15.8], [-2.18, 3.08, 17.98], [-4.36, 4.62, 17.98], [-4.36, 0.0, 20.16], [-2.18, 1.54, 20.16], [-2.18, 3.08, 22.34], [-4.36, 4.62, 22.34], [-4.38, 6.14, 24.57], [-2.22, 1.53, 24.5], [-2.22, 3.06, 26.67], [-4.4, 4.58, 26.77], [-4.42, 5.78, 29.16], [-2.27, 1.42, 28.71], [-0.01, 0.49, 7.65], [-10.9, 1.73, 6.84], [-10.9, 3.06, 9.17], [-13.08, 4.61, 9.31], [-0.0, 0.02, 11.47], [-10.9, 1.57, 11.42], [-10.9, 3.08, 13.63], [-13.08, 4.62, 13.63], [0.0, 0.0, 15.8], [-10.9, 1.54, 15.8], [-10.9, 3.08, 17.98], [0.0, 4.62, 17.98], [-13.08, 0.0, 20.16], [-10.9, 1.54, 20.16], [-10.9, 3.08, 22.34], [-13.08, 4.62, 22.34], [-0.03, 0.03, 24.5], [-10.9, 1.52, 24.5], [-10.92, 3.11, 26.63], [-13.11, 4.58, 26.61], [-13.07, 6.05, 28.77], [-11.1, 1.74, 28.88], [-2.68, 1.6, 49.16], [-5.94, 2.55, 49.16], [-5.95, 4.28, 47.96], [-2.68, 6.03, 47.96], [-2.68, 2.82, 48.12], [-5.95, 1.33, 48.12], [-3.86, 3.98, 48.14], [-4.76, 0.17, 48.13], [-1.49, 3.98, 48.14], [-0.59, 0.17, 48.14], [-5.95, 2.34, 46.77], [-2.67, 1.82, 46.77], [-5.95, 4.81, 45.94], [-2.68, 5.52, 45.94], [-2.68, 1.33, 44.73], [-5.95, 2.83, 44.73], [-5.95, 5.92, 44.73], [-2.68, 4.4, 44.73], [-0.62, 0.85, 44.73], [-1.46, 3.31, 44.73], [-4.73, 0.85, 44.73], [-3.89, 3.31, 44.73], [-2.67, 5.48, 43.52], [-5.95, 4.84, 43.52], [-2.68, 1.76, 42.67], [-5.94, 2.4, 42.67], [-5.94, 4.39, 41.45], [-2.68, 5.93, 41.45], [-2.67, 2.85, 41.45], [-5.95, 1.31, 41.45], [-3.88, 3.94, 41.45], [-4.74, 0.22, 41.45], [-1.46, 3.94, 41.45], [-0.62, 0.21, 41.46], [-5.94, 2.4, 40.24], [-2.68, 1.76, 40.24], [-5.95, 4.84, 39.38], [-2.67, 5.48, 39.38], [-2.67, 1.31, 38.17], [-5.95, 2.85, 38.17], [-5.94, 5.93, 38.17], [-2.68, 4.39, 38.17], [-0.61, 0.86, 38.17], [-1.47, 3.3, 38.17], [-4.73, 0.86, 38.17], [-3.89, 3.29, 38.17], [-2.67, 5.48, 36.96], [-5.95, 4.84, 36.96], [-2.68, 1.76, 36.1], [-5.94, 2.4, 36.1], [-5.94, 4.38, 34.89], [-2.67, 5.93, 34.88], [-2.67, 2.85, 34.89], [-5.95, 1.31, 34.89], [-3.88, 3.94, 34.88], [-4.74, 0.22, 34.87], [-1.46, 3.95, 34.91], [-0.61, 0.22, 34.88], [-5.98, 2.41, 33.69], [-2.64, 1.76, 33.69], [-5.98, 4.79, 32.82], [-2.64, 5.46, 32.8], [-2.69, 1.28, 31.62], [-5.95, 2.84, 31.61], [-5.95, 5.93, 31.66], [-2.73, 4.35, 31.6], [-0.59, 0.94, 31.72], [-1.45, 3.34, 31.57], [-4.76, 0.89, 31.73], [-3.88, 3.19, 31.66], [-3.03, 5.39, 30.39], [-12.64, 5.1, 30.3], [-9.22, 1.6, 49.16], [-12.48, 2.55, 49.16], [-12.48, 4.28, 47.96], [-9.22, 6.03, 47.96], [-9.22, 2.82, 48.12], [-12.48, 1.33, 48.12], [-10.4, 3.98, 48.14], [-11.3, 0.17, 48.13], [-8.03, 3.98, 48.14], [-7.13, 0.17, 48.14], [-12.49, 2.34, 46.77], [-9.21, 1.82, 46.77], [-12.49, 4.81, 45.94], [-9.21, 5.52, 45.94], [-9.21, 1.33, 44.73], [-12.48, 2.83, 44.73], [-12.48, 5.92, 44.73], [-9.21, 4.4, 44.73], [-7.16, 0.85, 44.73], [-8.0, 3.31, 44.73], [-11.27, 0.85, 44.73], [-10.43, 3.31, 44.73], [-9.21, 5.48, 43.52], [-12.48, 4.84, 43.52], [-9.22, 1.76, 42.67], [-12.48, 2.4, 42.67], [-12.48, 4.39, 41.45], [-9.22, 5.93, 41.45], [-9.21, 2.85, 41.45], [-12.49, 1.31, 41.45], [-10.42, 3.94, 41.45], [-11.28, 0.22, 41.45], [-8.0, 3.94, 41.45], [-7.16, 0.21, 41.46], [-12.48, 2.4, 40.24], [-9.22, 1.76, 40.24], [-12.49, 4.84, 39.38], [-9.21, 5.48, 39.38], [-9.21, 1.31, 38.17], [-12.49, 2.85, 38.17], [-12.48, 5.93, 38.17], [-9.22, 4.39, 38.17], [-7.15, 0.86, 38.17], [-8.01, 3.3, 38.17], [-11.27, 0.86, 38.17], [-10.42, 3.29, 38.17], [-9.21, 5.48, 36.96], [-12.48, 4.84, 36.96], [-9.22, 1.76, 36.1], [-12.48, 2.4, 36.1], [-12.49, 4.4, 34.89], [-9.21, 5.93, 34.89], [-9.22, 2.86, 34.91], [-12.48, 1.32, 34.89], [-10.43, 3.95, 34.9], [-11.27, 0.22, 34.88], [-8.01, 3.95, 34.91], [-7.16, 0.21, 34.91], [-12.47, 2.44, 33.69], [-9.22, 1.78, 33.69], [-12.5, 4.8, 32.79], [-9.2, 5.5, 32.83], [-9.22, 1.33, 31.67], [-12.49, 2.87, 31.64], [-12.5, 5.98, 31.67], [-9.21, 4.43, 31.59], [-7.18, 0.82, 31.78], [-8.03, 3.3, 31.56], [-11.25, 0.85, 31.83], [-10.45, 3.38, 31.66], [-9.14, 5.54, 30.39], [-5.69, 4.94, 30.38]], "largest_force_eV_per_A": 0.059}, "run_times": ["structure search with the learned potential PET-MAD and D3 (210 atoms): 524 s on 16 vCPUs (Intel Xeon).", "r²SCAN+rVV10 potentials and edges of a bulk crystal in our DFT code, 2 runs (2 to 12 atoms): 5 to 8 s each on 16 vCPUs (AMD EPYC).", "HSE06 band edges of a bulk crystal in our DFT code, 2 runs (2 to 12 atoms): 9 to 15 s each on 16 vCPUs (AMD EPYC).", "r²SCAN+rVV10 relaxation of a slab in our DFT code, 3 runs (66 to 210 atoms): 95 to 1,000 s each on 16 vCPUs (AMD EPYC, Intel Xeon).", "r²SCAN+rVV10 single point of a slab in our DFT code, 3 runs (66 to 210 atoms): 29 to 194 s each on 16 vCPUs (AMD EPYC, Intel Xeon)."]}